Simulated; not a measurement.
{"formula": "NaSF5", "space_group": "Pnma", "property": "orbital make-up of the electronic states", "method": {"name": "r²SCAN, with Löwdin's projections of the states", "program": "our DFT code", "known_error": "In our tests on 61 crystals, our DFT code and VASP agreed within 0.05 eV on a centre and 1 point on a share nine times in ten, but another choice of orbitals often changes a share by 10 to 60% of itself, and typically moves a centre by 0.1 eV, or by 0.3 for an early metal's d and 0.7 for a metal's p."}, "notes": ["Our DFT code projects the states on free atoms' orbitals, made orthogonal by Löwdin's method, and our own script averages over energy, so counts and shares are approximate.", "A shell's centre is the mean energy of the middle 80% of its filled states, over all its element's atoms, and its marks are the means around their 10% and 90% points. Its count includes its share of the bonds, so a formally empty shell has one too.", "What a shell has below the lowest energy that is counted, as in the 2s bands of N, O and F, is left out, so its count can be short.", "Energies are from the valence-band top, and states are counted down to −12 eV. A shell may have gaps between its marks, so its centre is a mean and needn't be a level. Weight in a distant band can pull a mark far out, and the centre too.", "The shares of the highest filled and the lowest empty state are means over any states that are degenerate with them. Those within 0.3 eV can differ, since a flatter band nearby can outweigh that state.", "The rest of the states lies in shells that aren't named, such as most elements' outer s, or in no orbital, as between the atoms. Most metals' empty p shells aren't projected on, so their neighbours' counts and shares take in part of that weight.", "The remaining notes are on the crystal's structure and ground state.", "The gap of a halide in r²SCAN is typically 25 to 35% too narrow, by our tests."], "structure": {"cell": {"a": 9.467, "b": 5.63, "c": 7.345}, "sites": [["Na", "4c", 0.0072, 0.25, 0.1594], ["S", "4c", 0.2741, 0.25, 0.8753], ["F", "4c", 0.3156, 0.25, 0.0862], ["F", "8d", 0.1017, 0.5369, 0.3502], ["F", "8d", 0.146, 0.027, 0.948]], "relaxed_in": "r²SCAN", "starting_structure": "a guess, made by putting other elements into another crystal's structure, and relaxing or resizing it with learned potentials"}, "values": {"filled_shells": {"S 3p": {"electrons_per_atom": 1.8, "centre_eV": -6.29, "lower_mark_eV": -7.6, "upper_mark_eV": -0.2}, "F 2p": {"electrons_per_atom": 5.4, "centre_eV": -3.65, "lower_mark_eV": -7.0, "upper_mark_eV": -1.8}}, "shares_within_0.3_eV_of_the_valence_band_top_percent": {"F 2p": 61, "S 3p": 16, "the rest": 24}, "shares_within_0.3_eV_of_the_conduction_band_bottom_percent": {"S 3p": 50, "F 2p": 30, "the rest": 20}, "shares_of_the_highest_filled_state_percent": {"F 2p": 61, "S 3p": 16, "the rest": 23}, "shares_of_the_lowest_empty_state_percent": {"S 3p": 52, "F 2p": 29, "the rest": 19}}, "ground_state": {"method": "r²SCAN", "program": "our DFT code", "energy_above_hull_meV_per_atom": 60, "magnetic_order": "none"}, "run_times": {"this_property": ["Our DFT code, r²SCAN single point with density of states (28 atoms, 60 k-points, 480-point k-mesh for the density of states): 56 s on 16 vCPUs (Intel Xeon)."]}}